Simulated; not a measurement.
{"formula": "La4Pt3Au5", "space_group": "Pm", "property": "orbital make-up of the electronic states", "method": {"name": "r²SCAN, with Löwdin's projections of the states", "program": "our DFT code", "known_error": "In our tests on 61 crystals, our DFT code and VASP agreed within 0.05 eV on a centre and 1 point on a share nine times in ten, but another choice of orbitals often changes a share by 10 to 60% of itself, and typically moves a centre by 0.1 eV, or by 0.3 for an early metal's d and 0.7 for a metal's p."}, "notes": ["Our DFT code projects the states on free atoms' orbitals, made orthogonal by Löwdin's method, and our own script averages over energy, so counts and shares are approximate.", "A shell's centre is the mean energy of the middle 80% of its filled states, over all its element's atoms, and its marks are the means around their 10% and 90% points. Its count includes its share of the bonds, so a formally empty shell has one too.", "Energies are from the Fermi level, and states are counted down to −12 eV, or −17 for La 5d. A shell may have gaps between its marks, so its centre is a mean and needn't be a level. Weight in a distant band can pull a mark far out, and the centre too.", "Densities of states are of both spins, and are converged to about 5%, except beside narrow peaks and in dips. Those at the Fermi level are averaged over about 0.1 eV, so beside a steep edge they take in its tail.", "The rest of the states lies in shells that aren't named, such as most elements' outer s, or in no orbital, as between the atoms. Most metals' empty p shells aren't projected on, so their neighbours' counts and shares take in part of that weight.", "The d shell of La is wide enough to take in part of the neighbours' states, so its weight in the filled states and at the Fermi level can be too high.", "The f shell of La is empty in the free atom, so its count is mixed in from other states, and its weight in the filled states and at the Fermi level depends much on the projection.", "These states are calculated without spin–orbit coupling, which would split Au 5d and Pt 5d."], "structure": {"cell": {"a": 7.454, "b": 4.183, "c": 8.835, "beta": 89.83}, "sites": [["La", "1a", 0, 0, 0], ["La", "1a", 0.483, 0, 0.8805], ["La", "1b", 0.1122, 0.5, 0.3816], ["La", "1b", 0.6076, 0.5, 0.48], ["Pt", "1a", 0.3244, 0, 0.5604], ["Pt", "1a", 0.8238, 0, 0.3073], ["Pt", "1b", 0.2823, 0.5, 0.0621], ["Au", "1a", 0.4196, 0, 0.2479], ["Au", "1a", 0.9233, 0, 0.6181], ["Au", "1b", 0.1877, 0.5, 0.7503], ["Au", "1b", 0.6848, 0.5, 0.1164], ["Au", "1b", 0.7865, 0.5, 0.8022]], "relaxed_in": "r²SCAN", "starting_structure": "a guess, made by putting other elements into another crystal's structure, and relaxing or resizing it with learned potentials"}, "values": {"filled_shells": {"La 5d": {"electrons_per_atom": 2.1, "centre_eV": -3.02, "lower_mark_eV": -5.8, "upper_mark_eV": -0.4}, "La 4f": {"electrons_per_atom": 0.2, "centre_eV": -2.58, "lower_mark_eV": -5.1, "upper_mark_eV": -0.3}, "Pt 5d": {"electrons_per_atom": 9.0, "centre_eV": -3.14, "lower_mark_eV": -5.0, "upper_mark_eV": -2.0}, "Au 5d": {"electrons_per_atom": 9.6, "centre_eV": -4.61, "lower_mark_eV": -5.8, "upper_mark_eV": -2.8}}, "states_at_the_fermi_level_per_eV_per_atom": 0.44, "mean_states_per_eV_per_atom_in_ranges_from_the_fermi_level": {"−1.5 to 0 eV": 0.34, "−0.3 to 0 eV": 0.38, "0 to 0.3 eV": 0.52, "0 to 1.5 eV": 0.62}, "shares_at_the_fermi_level_percent": {"La 5d": 50, "Pt 5d": 6, "La 4f": 6, "Au 5d": 4, "the rest": 34}, "states_at_the_fermi_level_per_eV_per_atom_of_its_element": {"La 5d": 0.65, "La 4f": 0.078, "Pt 5d": 0.11, "Au 5d": 0.045}}, "ground_state": {"method": "r²SCAN", "program": "our DFT code", "energy_above_hull_meV_per_atom": 1, "magnetic_order": "none"}, "notes_on_the_results": {"notes": ["Within 1.5 eV of the Fermi level the density of states, per eV and atom and averaged over about 0.1 eV, is highest (0.78) at the upper end of that range. Within 1.5 eV of the Fermi level it is lowest (0.24) at −1.05 eV."]}, "run_times": {"this_property": ["Our DFT code, r²SCAN single point with density of states (12 atoms, 180 k-points, 1,152-point k-mesh for the density of states): 2.2 min on 16 vCPUs (AMD EPYC)."]}}